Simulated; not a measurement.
{"formula": "Na3AlB4O9", "space_group": "P2_1/m", "property": "orbital make-up of the electronic states", "method": {"name": "r²SCAN, with Löwdin's projections of the states", "program": "our DFT code", "known_error": "In our tests on 61 crystals, our DFT code and VASP agreed within 0.05 eV on a centre and 1 point on a share nine times in ten, but another choice of orbitals often changes a share by 10 to 60% of itself, and typically moves a centre by 0.1 eV, or by 0.3 for an early metal's d and 0.7 for a metal's p."}, "notes": ["Our DFT code projects the states on free atoms' orbitals, made orthogonal by Löwdin's method, and our own script averages over energy, so counts and shares are approximate.", "A shell's centre is the mean energy of the middle 80% of its filled states, over all its element's atoms, and its marks are the means around their 10% and 90% points. Its count includes its share of the bonds, so a formally empty shell has one too.", "What a shell has below the lowest energy that is counted, as in the 2s bands of N, O and F, is left out, so its count can be short.", "Energies are from the valence-band top, and states are counted down to −12 eV. A shell may have gaps between its marks, so its centre is a mean and needn't be a level. Weight in a distant band can pull a mark far out, and the centre too.", "The shares of the highest filled and the lowest empty state are means over any states that are degenerate with them. Those within 0.3 eV can differ, since a flatter band nearby can outweigh that state.", "The remaining notes are on the crystal's structure and ground state.", "The gap in r²SCAN is typically 20 to 30% too narrow, by our tests."], "caution": "Some of these results are doubtful; see the notes after them.", "values": {"filled_shells": {"Al 3p": {"electrons_per_atom": 0.7, "centre_eV": -3.69, "lower_mark_eV": -6.4, "upper_mark_eV": -1.4}, "B 2p": {"electrons_per_atom": 1.1, "centre_eV": -4.88, "lower_mark_eV": -6.8, "upper_mark_eV": -2.4}, "O 2p": {"electrons_per_atom": 5.0, "centre_eV": -2.78, "lower_mark_eV": -6.6, "upper_mark_eV": -0.6}}, "shares_within_0.3_eV_of_the_valence_band_top_percent": {"O 2p": 98, "B 2p": 1, "the rest": 1}, "shares_within_0.3_eV_of_the_conduction_band_bottom_percent": {"O 2p": 3, "Al 3p": 1, "B 2p": 1, "the rest": 94}, "shares_of_the_highest_filled_state_percent": {"O 2p": 99, "the rest": 1}, "shares_of_the_lowest_empty_state_percent": {"O 2p": 2, "Al 3p": 1, "B 2p": 1, "the rest": 97}}, "structure": {"cell": {"a": 6.155, "b": 8.658, "c": 6.793, "beta": 99.34}, "sites": [["Na", "2e", 0.0726, 0.25, 0.007], ["Na", "4f", 0.2527, 0.5338, 0.3182], ["Al", "2e", 0.2857, 0.25, 0.6397], ["B", "2e", 0.4863, 0.25, 0.291], ["B", "2e", 0.6155, 0.25, 0.9766], ["B", "4f", 0.2532, 0.5431, 0.7775], ["O", "2e", 0.289, 0.25, 0.3824], ["O", "2e", 0.4294, 0.25, 0.0772], ["O", "2e", 0.5588, 0.25, 0.7643], ["O", "4f", 0.1393, 0.0909, 0.7202], ["O", "4f", 0.2384, 0.6097, 0.9583], ["O", "4f", 0.378, 0.6079, 0.6481]], "relaxed_in": "r²SCAN", "starting_structure": "a guess, made by putting other elements into another crystal's structure, and relaxing or resizing it with learned potentials"}, "ground_state": {"method": "r²SCAN", "program": "our DFT code", "energy_above_hull_meV_per_atom": 0, "magnetic_order": "none"}, "notes_on_the_results": {"notes": ["The rest of the states lies in shells that aren't named, such as most elements' outer s, or in no orbital, as between the atoms. At the conduction-band bottom it is so large that the named shells are a poor description. Most metals' empty p shells aren't projected on, so their neighbours' counts and shares take in part of that weight."]}, "run_times": {"this_property": ["Our DFT code, r²SCAN single point with density of states (34 atoms, 48 k-points, 567-point k-mesh for the density of states): 77 s on 16 vCPUs (Intel Xeon)."]}}